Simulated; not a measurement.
{"material": "P6₃/mmc BN(0001) on I-42d CuInS₂(101)", "family": "junctions of semiconductors and insulators", "design": {"substrate": "CuInS2", "film": "BN", "fit": 1}, "method": "One abrupt interface between two stoichiometric slabs in vacuum, at 0 K, with the film strained to the substrate. Indices are on the axes of each space group's standard setting. Each crystal was relaxed beforehand in r²SCAN+rVV10 in VASP. The learned potential PET-MAD ranked its faces and endings, and with D3 chose the arrangement, and but for magnetic metals and some other magnets set the film's thinning and inner displacements and each slab's far face, which DFT holds as they are. r²SCAN+rVV10 in our DFT code (PAW, 480 eV, dipole correction) relaxed up to 6 Å on each side of the interface, and the same atoms of each slab alone, for up to three pairs of endings. The values are those of the pair with the highest work of separation less the cost of its two cuts, which is the potential's less what the bare slabs gain in DFT. Band edges are those of the unstrained bulk crystals in HSE06, plus any spin–orbit shift from r²SCAN in VASP, lined up by the atoms' potentials in each slab's middle, and followed to the interface along any field there.", "check_against_measurements": {"summary": "The valence offsets were compared with published measurements on 103 pairs, whatever face was measured, and the conduction offsets on 40, many of them derived from measured gaps. They were 0.91 and 0.93 eV off (root mean square). Half of the valence offsets were within 0.38 eV, but 19 missed by over 1 eV, and the worst by 3.9 eV. Sorted afterwards, those with a face that is said to be made neutral by a partly filled plane, or with a warning of a field, did no better than predicting no change, and those with a gap of over 6 eV were about 1.2 eV off. The work and the dipole are unchecked. About a fifth of the library was added after this comparison: most of its magnets, ordered alloys and semimetals, every crystal of over 24 atoms, and those with Pr, Nd or a noble gas.", "properties": {"valence offset": {"bar": "missed, with a mean error in a change of 0.92 eV, against a bar of 0.35 and 1.76 for predicting no change", "least_change_taken_as_resolved": "0.95 eV"}, "conduction offset": {"bar": "missed, with a mean error in a change of 0.70 eV, against a bar of 0.35 and 1.42 for predicting no change", "least_change_taken_as_resolved": "0.95 eV"}}}, "known_limit": "Our DFT code often warns that a k-mesh, which is shifted off Γ, lacks the crystal's symmetry. For 107 bulk crystals with that warning, the HSE06 gaps were within 0.1 eV of VASP's. Its effect on the slabs is untested.", "warnings": ["Nothing tests how far the two crystals would react in time, or whether this interface could be grown. Other faces, endings or oxygen contents can give very different values."], "substrate": {"formula": "CuInS2", "space_group": "I-42d", "lattice_lengths_A": [5.497, 5.497, 11.102], "face": "(101)", "cells_in_the_ending": 1, "outer_planes_before_relaxing": "Cu, S at 0.6 Å, Cu at 1.2 Å, S at 1.7 Å", "on_the_relaxed_bare_face": "each element's outermost atom lies at a depth of 0.0 Å for S, 0.6 Å for Cu and 2.1 Å for In", "hse06_gap_eV": 1.19, "r2scan_rvv10_gap_without_spin_orbit_coupling_eV": 0.36, "spin_orbit_coupling_included": true, "bare_ionisation_energy_eV": 5.9, "bare_electron_affinity_eV": 4.71}, "film": {"formula": "BN", "space_group": "P6_3/mmc", "lattice_lengths_A": [2.502, 2.502, 6.471], "face": "(0001)", "cells_in_the_ending": 1, "outer_planes_before_relaxing": "BN, BN at 3.2 Å", "on_the_relaxed_bare_face": "each element's outermost atom lies at a depth of 0.0 Å for N and 0.0 Å for B", "note": "The lattice lengths are the unstrained crystal's, and the bare levels the strained film's.", "hse06_gap_eV": 5.52, "r2scan_rvv10_gap_without_spin_orbit_coupling_eV": 4.72, "spin_orbit_coupling_included": false, "bare_ionisation_energy_eV": 6.93, "bare_electron_affinity_eV": 1.41}, "fit": "12 cells of BN(0001) on 2 of CuInS₂(101), with [5-4-10] along [11-1], in 68.1 Å² and 224 atoms; the film is strained by +4.3% and +0.4% in the plane and +0.5% along its normal", "values": {"valence_offset_eV": -1.26, "conduction_offset_eV": 3.07, "work_of_separation_J_per_m2": 0.24, "shortest_distance_across_A": 3.03, "interface_dipole_eV": -0.23, "alignment": "straddling (type I), with the lower conduction edge in CuInS₂ and the higher valence edge in CuInS₂"}, "standard_errors": {}, "definitions": {"valence_offset_eV": "The film's valence edge less the substrate's.", "conduction_offset_eV": "The film's conduction edge less the substrate's.", "work_of_separation_J_per_m2": "The energy to part the interface into two relaxed slabs, with the film still strained.", "shortest_distance_across_A": "The shortest distance between an atom of the substrate and one of the film.", "interface_dipole_eV": "How far joining raises the film's levels against the substrate's, from where a common vacuum level puts them."}, "search": ["the learned potential PET-MAD, with D3's dispersion, relaxed 32 placings of 2 pairs of endings, and has a work of separation of 0.15 J/m² for this one", "CuInS₂ ends, before relaxing and in one cell of its face, in Cu, S at 0.6 Å, Cu at 1.2 Å, S at 1.7 Å", "BN ends, before relaxing and in one cell of its face, in BN, BN at 3.2 Å"], "other_endings": ["in the same DFT with CuInS₂ ending in S, In at 0.8 Å, S at 1.4 Å, In at 2.0 Å, which ranks 0.02 J/m² behind: valence offset −1.07 eV, conduction offset +3.25 eV, dipole −0.13 eV and work of separation 0.22 J/m², with a bare ionisation energy of 5.98 eV for CuInS₂ and N–S nearest across (its joined cell's furthest atom, of In, moved 0.67 Å)"], "bonding": "shortest distance across 3.03 Å (B–S, the film's atom first); contacts within 1.17 times their covalent radii and 0.7 Å of both atoms' shortest: none", "structure": {"cell_A": [[-2.749, 6.194, 0.0], [-8.246, -6.194, 0.0], [0.0, 0.0, 57.6]], "symbols": "S In S In S Cu S Cu S In S In S Cu S Cu S In S In S Cu S Cu S In S In S Cu S Cu S In S In S Cu S Cu S In S In S Cu S Cu S In S In S Cu S Cu S In S In S Cu S Cu S In S In S Cu S Cu S In S In S Cu S Cu B N B N B N B N B N B N B N B N B N B N B N B N B N B N B N B N B N B N B N B N B N B N B N B N B N B N B N B N B N B N B N B N B N B N B N B N B N B N B N B N B N B N B N B N B N B N B N B N B N B N B N B N B N B N B N B N B N B N B N B N B N B N B N B N B N B N B N B N B N B N B N B N", "substrate_atoms": 80, "positions_from_the_learned_potential_A": [[-6.89, -0.53, 7.16], [-2.36, 1.22, 8.44], [-9.38, -2.91, 8.36], [-2.73, 5.02, 9.02], [-4.23, 0.83, 9.94], [-8.35, -3.52, 10.3], [-7.01, -1.73, 10.94], [-2.73, 0.12, 11.54], [-1.39, 1.92, 12.05], [-2.75, 3.85, 12.8], [-9.46, -0.49, 13.41], [-8.25, -4.83, 14.03], [-6.87, -2.91, 14.79], [-8.25, -1.12, 15.26], [-1.53, 0.73, 15.88], [-2.75, 2.58, 16.49], [-9.62, -1.83, 16.97], [-8.25, -6.1, 17.73], [-3.96, 1.95, 18.34], [-8.25, -2.39, 18.96], [-6.87, -0.47, 19.72], [-2.75, 1.32, 20.19], [-1.53, 3.17, 20.8], [-2.75, 5.02, 21.42], [-4.12, 0.61, 21.89], [-8.25, -3.66, 22.65], [-6.71, -1.81, 23.27], [-2.75, 0.05, 23.88], [-1.37, 1.97, 24.64], [-2.75, 3.76, 25.11], [-9.78, -0.59, 25.73], [-8.24, -4.93, 26.34], [-4.09, 3.06, 26.83], [-8.28, -1.23, 27.61], [-1.24, 0.64, 28.15], [-2.74, 2.51, 28.86], [-9.61, -1.75, 29.68], [-5.22, 0.47, 29.62], [-4.0, 1.84, 30.81], [-8.34, -2.79, 31.2], [-1.4, -0.53, 7.16], [-7.86, 1.22, 8.44], [-3.89, -2.91, 8.36], [-5.48, -1.18, 9.02], [-9.73, 0.83, 9.94], [-5.6, 2.67, 10.3], [-4.26, 4.46, 10.94], [-8.23, 0.12, 11.54], [-6.89, 1.92, 12.05], [-5.5, -2.34, 12.8], [-3.96, -0.49, 13.41], [-5.5, 1.36, 14.03], [-4.12, 3.29, 14.79], [-2.75, -1.12, 15.26], [-7.03, 0.73, 15.88], [-5.5, -3.61, 16.49], [-4.12, -1.83, 16.97], [-5.5, 0.1, 17.73], [-6.71, -4.24, 18.34], [-5.5, 3.8, 18.96], [-1.37, -0.47, 19.72], [-8.25, 1.32, 20.19], [-4.28, -3.02, 20.8], [-5.5, -1.17, 21.42], [-9.62, 0.61, 21.89], [-5.5, 2.54, 22.65], [-3.96, 4.39, 23.27], [-8.25, 0.05, 23.88], [-6.87, 1.97, 24.64], [-5.5, -2.44, 25.11], [-4.28, -0.59, 25.73], [-5.46, 1.29, 26.34], [-6.91, -3.11, 26.79], [-2.76, -1.24, 27.59], [-6.81, 0.7, 28.11], [-5.64, -3.69, 28.85], [-4.29, -1.67, 29.52], [-10.65, 0.23, 29.64], [-6.88, -4.39, 30.77], [-5.51, 3.24, 30.29], [-8.69, 0.13, 50.44], [-9.3, -1.25, 50.44], [-9.32, -1.27, 47.06], [-8.71, 0.1, 47.06], [-8.71, 0.12, 43.67], [-9.32, -1.25, 43.67], [-9.32, -1.25, 40.42], [-8.71, 0.12, 40.42], [-8.69, 0.1, 37.02], [-9.3, -1.27, 37.02], [-9.3, -1.33, 33.55], [-8.68, 0.03, 33.61], [-2.51, 4.77, 50.44], [-3.12, 3.4, 50.44], [-3.14, 3.37, 47.06], [-2.53, 4.74, 47.06], [-2.53, 4.77, 43.67], [-3.13, 3.4, 43.67], [-3.14, 3.39, 40.42], [-2.53, 4.76, 40.42], [-2.51, 4.75, 37.02], [-3.11, 3.38, 37.02], [-3.11, 3.3, 33.67], [-2.5, 4.68, 33.62], [-8.23, -5.04, 50.44], [-0.6, -0.21, 50.44], [-0.62, -0.24, 47.06], [-8.26, -5.06, 47.06], [-8.25, -5.04, 43.67], [-0.62, -0.22, 43.67], [-0.62, -0.22, 40.42], [-8.26, -5.05, 40.42], [-8.23, -5.06, 37.02], [-0.59, -0.24, 37.02], [-0.59, -0.31, 33.65], [-8.23, -5.13, 33.64], [-8.46, -2.46, 50.44], [-9.07, -3.83, 50.44], [-9.09, -3.85, 47.06], [-8.48, -2.48, 47.06], [-8.48, -2.46, 43.67], [-9.09, -3.83, 43.67], [-9.09, -3.84, 40.42], [-8.49, -2.46, 40.42], [-8.46, -2.48, 37.02], [-9.07, -3.85, 37.02], [-9.07, -3.94, 33.58], [-8.46, -2.55, 33.43], [-4.57, 3.22, 50.44], [-5.18, 1.85, 50.44], [-5.2, 1.82, 47.06], [-4.59, 3.19, 47.06], [-4.59, 3.22, 43.67], [-5.2, 1.85, 43.67], [-5.2, 1.84, 40.42], [-4.59, 3.21, 40.42], [-4.57, 3.2, 37.02], [-5.17, 1.83, 37.02], [-5.16, 1.76, 33.71], [-4.56, 3.13, 33.73], [-2.05, -0.39, 50.44], [-2.66, -1.76, 50.44], [-2.68, -1.79, 47.06], [-2.07, -0.42, 47.06], [-2.07, -0.39, 43.67], [-2.68, -1.76, 43.67], [-2.68, -1.77, 40.42], [-2.07, -0.4, 40.42], [-2.05, -0.41, 37.02], [-2.65, -1.78, 37.03], [-2.64, -1.86, 33.69], [-2.04, -0.49, 33.67], [-2.28, 2.19, 50.44], [-2.89, 0.82, 50.44], [-2.91, 0.79, 47.06], [-2.3, 2.16, 47.06], [-2.3, 2.19, 43.67], [-2.91, 0.82, 43.67], [-2.91, 0.81, 40.42], [-2.3, 2.18, 40.42], [-2.28, 2.17, 37.02], [-2.88, 0.8, 37.02], [-2.88, 0.72, 33.69], [-2.27, 2.09, 33.66], [-6.63, 1.67, 50.44], [-7.24, 0.3, 50.44], [-7.26, 0.28, 47.06], [-6.65, 1.65, 47.06], [-6.65, 1.67, 43.67], [-7.26, 0.3, 43.67], [-7.26, 0.29, 40.42], [-6.65, 1.66, 40.42], [-6.63, 1.65, 37.02], [-7.23, 0.28, 37.02], [-7.23, 0.21, 33.63], [-6.62, 1.58, 33.67], [-4.11, -1.94, 50.44], [-4.72, -3.31, 50.44], [-4.74, -3.34, 47.06], [-4.13, -1.97, 47.06], [-4.13, -1.94, 43.67], [-4.74, -3.31, 43.67], [-4.74, -3.32, 40.42], [-4.13, -1.95, 40.42], [-4.11, -1.96, 37.02], [-4.72, -3.33, 37.02], [-4.71, -3.4, 33.68], [-4.1, -2.03, 33.68], [-4.34, 0.64, 50.44], [-4.95, -0.73, 50.44], [-4.97, -0.76, 47.06], [-4.36, 0.61, 47.06], [-4.36, 0.64, 43.67], [-4.97, -0.73, 43.67], [-4.97, -0.74, 40.42], [-4.36, 0.63, 40.42], [-4.34, 0.62, 37.03], [-4.94, -0.75, 37.02], [-4.94, -0.82, 33.68], [-4.33, 0.54, 33.73], [-6.17, -3.49, 50.44], [-6.78, -4.86, 50.44], [-6.8, -4.89, 47.06], [-6.19, -3.52, 47.06], [-6.19, -3.49, 43.67], [-6.8, -4.86, 43.67], [-6.8, -4.87, 40.42], [-6.2, -3.5, 40.42], [-6.17, -3.51, 37.02], [-6.78, -4.88, 37.02], [-6.77, -4.95, 33.64], [-6.16, -3.58, 33.7], [-6.4, -0.91, 50.44], [-7.01, -2.28, 50.44], [-7.03, -2.31, 47.06], [-6.42, -0.93, 47.06], [-6.42, -0.91, 43.67], [-7.03, -2.28, 43.67], [-7.03, -2.29, 40.42], [-6.42, -0.92, 40.42], [-6.4, -0.93, 37.02], [-7.01, -2.3, 37.02], [-6.98, -2.37, 33.58], [-6.39, -1.0, 33.62]], "relaxed_positions_A": [[-6.89, -0.53, 7.16], [-2.36, 1.22, 8.44], [-9.38, -2.91, 8.36], [-2.73, 5.02, 9.02], [-4.23, 0.83, 9.94], [-8.35, -3.52, 10.3], [-7.01, -1.73, 10.94], [-2.73, 0.12, 11.54], [-1.39, 1.92, 12.05], [-2.75, 3.85, 12.8], [-9.46, -0.49, 13.41], [-8.25, -4.83, 14.03], [-6.87, -2.91, 14.79], [-8.25, -1.12, 15.26], [-1.53, 0.73, 15.88], [-2.75, 2.58, 16.49], [-9.62, -1.83, 16.97], [-8.25, -6.1, 17.73], [-3.96, 1.95, 18.34], [-8.25, -2.39, 18.96], [-6.87, -0.47, 19.72], [-2.75, 1.32, 20.19], [-1.53, 3.17, 20.8], [-2.75, 5.02, 21.42], [-4.12, 0.61, 21.89], [-8.25, -3.66, 22.65], [-6.71, -1.81, 23.27], [-2.75, 0.05, 23.88], [-1.37, 1.97, 24.64], [-2.75, 3.76, 25.11], [-9.78, -0.59, 25.73], [-8.24, -4.92, 26.33], [-4.12, 3.05, 26.8], [-8.26, -1.26, 27.58], [-1.27, 0.64, 28.14], [-2.84, 2.46, 28.87], [-9.73, -1.72, 29.56], [-5.2, 0.39, 29.66], [-4.0, 1.76, 30.88], [-8.24, -2.99, 30.45], [-1.4, -0.53, 7.16], [-7.86, 1.22, 8.44], [-3.89, -2.91, 8.36], [-5.48, -1.18, 9.02], [-9.73, 0.83, 9.94], [-5.6, 2.67, 10.3], [-4.26, 4.46, 10.94], [-8.23, 0.12, 11.54], [-6.89, 1.92, 12.05], [-5.5, -2.34, 12.8], [-3.96, -0.49, 13.41], [-5.5, 1.36, 14.03], [-4.12, 3.29, 14.79], [-2.75, -1.12, 15.26], [-7.03, 0.73, 15.88], [-5.5, -3.61, 16.49], [-4.12, -1.83, 16.97], [-5.5, 0.1, 17.73], [-6.71, -4.24, 18.34], [-5.5, 3.8, 18.96], [-1.37, -0.47, 19.72], [-8.25, 1.32, 20.19], [-4.28, -3.02, 20.8], [-5.5, -1.17, 21.42], [-9.62, 0.61, 21.89], [-5.5, 2.54, 22.65], [-3.96, 4.39, 23.27], [-8.25, 0.05, 23.88], [-6.87, 1.97, 24.64], [-5.5, -2.44, 25.11], [-4.28, -0.59, 25.73], [-5.49, 1.27, 26.33], [-6.87, -3.15, 26.8], [-2.77, -1.26, 27.58], [-6.77, 0.65, 28.14], [-5.6, -3.74, 28.87], [-4.24, -1.72, 29.56], [-10.7, 0.38, 29.66], [-6.76, -4.45, 30.89], [-5.5, 3.19, 30.41], [-8.68, 0.08, 50.4], [-9.29, -1.29, 50.4], [-9.31, -1.32, 47.02], [-8.71, 0.05, 47.02], [-8.7, 0.08, 43.63], [-9.31, -1.29, 43.63], [-9.31, -1.3, 40.38], [-8.71, 0.07, 40.38], [-8.67, 0.13, 37.12], [-9.27, -1.24, 37.11], [-9.29, -1.3, 33.85], [-8.68, 0.07, 33.87], [-2.5, 4.73, 50.4], [-3.11, 3.36, 50.4], [-3.13, 3.33, 47.02], [-2.52, 4.7, 47.02], [-2.52, 4.72, 43.63], [-3.13, 3.35, 43.63], [-3.13, 3.35, 40.38], [-2.52, 4.72, 40.38], [-2.48, 4.77, 37.12], [-3.09, 3.4, 37.12], [-3.1, 3.35, 33.87], [-2.5, 4.72, 33.85], [-8.23, -5.08, 50.4], [-0.59, -0.26, 50.4], [-0.61, -0.28, 47.02], [-8.25, -5.11, 47.02], [-8.25, -5.08, 43.63], [-0.61, -0.26, 43.63], [-0.61, -0.27, 40.38], [-8.25, -5.09, 40.38], [-8.2, -5.03, 37.11], [-0.57, -0.21, 37.12], [-0.58, -0.26, 33.86], [-8.22, -5.09, 33.88], [-8.45, -2.5, 50.4], [-9.06, -3.87, 50.4], [-9.08, -3.9, 47.02], [-8.48, -2.53, 47.02], [-8.47, -2.5, 43.63], [-9.08, -3.87, 43.63], [-9.08, -3.88, 40.38], [-8.48, -2.51, 40.38], [-8.44, -2.46, 37.12], [-9.04, -3.83, 37.11], [-9.06, -3.88, 33.87], [-8.45, -2.51, 33.84], [-4.56, 3.18, 50.4], [-5.17, 1.81, 50.4], [-5.19, 1.78, 47.02], [-4.58, 3.15, 47.02], [-4.58, 3.18, 43.63], [-5.19, 1.8, 43.63], [-5.19, 1.8, 40.38], [-4.58, 3.17, 40.38], [-4.54, 3.23, 37.12], [-5.15, 1.86, 37.12], [-5.17, 1.81, 33.89], [-4.56, 3.18, 33.9], [-2.04, -0.43, 50.4], [-2.65, -1.81, 50.4], [-2.67, -1.83, 47.02], [-2.06, -0.46, 47.02], [-2.06, -0.44, 43.63], [-2.67, -1.81, 43.63], [-2.67, -1.81, 40.38], [-2.06, -0.44, 40.38], [-2.02, -0.39, 37.12], [-2.63, -1.76, 37.12], [-2.65, -1.81, 33.87], [-2.04, -0.44, 33.85], [-2.27, 2.15, 50.4], [-2.88, 0.78, 50.4], [-2.9, 0.75, 47.02], [-2.29, 2.12, 47.02], [-2.29, 2.14, 43.63], [-2.9, 0.77, 43.63], [-2.9, 0.77, 40.38], [-2.29, 2.14, 40.38], [-2.25, 2.19, 37.12], [-2.86, 0.82, 37.12], [-2.88, 0.77, 33.87], [-2.27, 2.14, 33.87], [-6.62, 1.63, 50.4], [-7.23, 0.26, 50.4], [-7.25, 0.23, 47.02], [-6.64, 1.6, 47.02], [-6.64, 1.63, 43.63], [-7.25, 0.26, 43.63], [-7.25, 0.25, 40.38], [-6.64, 1.62, 40.38], [-6.61, 1.68, 37.12], [-7.21, 0.31, 37.12], [-7.22, 0.25, 33.86], [-6.62, 1.63, 33.86], [-4.1, -1.98, 50.4], [-4.71, -3.35, 50.4], [-4.73, -3.38, 47.02], [-4.12, -2.01, 47.02], [-4.12, -1.99, 43.63], [-4.73, -3.36, 43.63], [-4.73, -3.36, 40.38], [-4.12, -1.99, 40.38], [-4.09, -1.93, 37.12], [-4.7, -3.3, 37.12], [-4.71, -3.36, 33.88], [-4.1, -1.99, 33.86], [-4.33, 0.6, 50.4], [-4.94, -0.77, 50.4], [-4.96, -0.8, 47.02], [-4.35, 0.57, 47.02], [-4.35, 0.59, 43.63], [-4.96, -0.78, 43.63], [-4.96, -0.78, 40.38], [-4.35, 0.59, 40.38], [-4.32, 0.65, 37.12], [-4.93, -0.72, 37.12], [-4.94, -0.78, 33.87], [-4.33, 0.59, 33.89], [-6.16, -3.53, 50.4], [-6.77, -4.9, 50.4], [-6.79, -4.93, 47.02], [-6.19, -3.56, 47.02], [-6.18, -3.54, 43.63], [-6.79, -4.91, 43.63], [-6.79, -4.91, 40.38], [-6.19, -3.54, 40.38], [-6.15, -3.48, 37.11], [-6.75, -4.86, 37.12], [-6.76, -4.91, 33.88], [-6.16, -3.54, 33.91], [-6.39, -0.95, 50.4], [-7.0, -2.32, 50.4], [-7.02, -2.35, 47.02], [-6.41, -0.98, 47.02], [-6.41, -0.95, 43.63], [-7.02, -2.32, 43.63], [-7.02, -2.33, 40.38], [-6.42, -0.96, 40.38], [-6.38, -0.9, 37.12], [-6.98, -2.27, 37.12], [-6.99, -2.33, 33.87], [-6.39, -0.96, 33.85]], "largest_force_eV_per_A": 0.147}, "run_times": ["structure search with the learned potential PET-MAD and D3 (224 atoms): 770 s on 16 vCPUs (AMD EPYC).", "r²SCAN+rVV10 potentials and edges of a bulk crystal in our DFT code, 2 runs (4 to 8 atoms): 3 to 5 s each on 16 vCPUs (AMD EPYC).", "HSE06 band edges of a bulk crystal in our DFT code, 2 runs (4 to 8 atoms): 4 to 9 s each on 16 vCPUs (AMD EPYC).", "r²SCAN+rVV10 relaxation of a slab in our DFT code, 5 runs (80 to 224 atoms): 44 to 1,745 s each on 16 vCPUs (AMD EPYC, Intel Xeon).", "r²SCAN+rVV10 single point of a slab in our DFT code, 5 runs (80 to 224 atoms): 29 to 215 s each on 16 vCPUs (AMD EPYC)."]}